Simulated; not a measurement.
{"formula": "YOs3O9", "space_group": "P2_1/m", "property": "altermagnetism and spin splitting", "method": {"name": "r²SCAN", "program": "dft", "known_error": "Its classing of a given order agreed with a second analysis for all 137 antiferromagnets in our tests, so it is as sure as the calculated order and structure."}, "notes": ["The values leave out spin–orbit coupling.", "The remaining notes are on the crystal's structure and ground state.", "A non-collinear magnetic order, of which none was calculated, may be lower.", "The ground state's band edges weren't searched for again with spin–orbit coupling, so its gap with that may be too wide. The ground state's two gaps alone don't show whether spin–orbit coupling has inverted the bands.", "With spin–orbit coupling a gap in r²SCAN is usually too narrow, unless the bands are inverted, so it needn't be nearer the real one than the gap without.", "The magnetic orders were compared without spin–orbit coupling, which is strong on Os, and can change which is lowest.", "r²SCAN can choose the wrong magnetic order, or give one to a crystal that really has none."], "caution": "The crystal's structure or ground state is in some doubt; see the notes after the results.", "values": {"is_altermagnet": false, "largest_spin_moment_within_a_sphere_μB": 0.96, "best_other_order_less_best_altermagnet_meV_per_magnetic_atom": -10}, "structure": {"cell": {"a": 5.197, "b": 7.324, "c": 8.057, "beta": 94.22}, "sites": [["Y", "2e", 0.0337, 0.25, 0.4294], ["Os", "2a", 0, 0, 0], ["Os", "4f", 0.464, 0.0045, 0.6933], ["O", "2e", 0.097, 0.25, 0.9863], ["O", "2e", 0.3323, 0.25, 0.6625], ["O", "2e", 0.4136, 0.25, 0.3068], ["O", "4f", 0.1505, 0.5632, 0.7883], ["O", "4f", 0.259, 0.5415, 0.4707], ["O", "4f", 0.314, 0.5524, 0.1229]], "relaxed_in": "r²SCAN", "starting_structure": "a guess, made by putting other elements into another crystal's structure, and relaxing or resizing it with learned potentials"}, "ground_state": {"method": "r²SCAN", "program": "dft", "energy_above_hull_meV_per_atom": 0, "magnetic_order": "antiferromagnetic"}, "notes_on_the_results": {"notes": ["In the calculated order, spins are opposed in all of the Os2–Os2 pairs at 3.16 Å and in all of the Os1–Os2 pairs at 3.58 Å. An element's sites are numbered as they come in the structure. The real crystal's pattern can be another.", "It isn't an altermagnet, since a translation takes one spin's atoms to the other's, which makes the two spins' bands the same at every k-point. Of the orders that were searched, the best altermagnet lies 10 meV per Os higher.", "The remaining notes are on the crystal's structure and ground state.", "Without a U, the gap in r²SCAN of a compound with moments on an open d shell can be several times too narrow."]}}